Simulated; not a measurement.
{"series": "Paramagnetic pairs with a vacancy of Ga in wurtzite GaN, at the charge -1", "what_changes": "its partner (a small v is a vacancy)", "about": "These values are gathered from the members' own records, and the series may have further members that aren't given here. A pair of members is compared in the methods that have both. The methods disagree on it if two put it in opposite orders, each by more than any stated margin, and it's otherwise too close to tell if one is within that margin. Signs are counted likewise. A percentage is null where the mean size is within the margin. Agreement between methods doesn't show that they're right.", "quantities": [{"quantity": "the principal hyperfine coupling of ⁶⁹Ga, for the shell and along the axis where it's largest in HSE06, in MHz", "methods_and_checks": ["These are calculated by DFT in VASP, in HSE06, a dielectric-dependent PBE0, r²SCAN and PBEsol, all at HSE06's static structure, with no spin–orbit coupling. Even in the hybrids, a small isotropic part can be off by tens of per cent or more for that reason, as each record's tests on radicals show. Each cell has one k-point. For the same spin density a coupling goes as 1/S. Against measured couplings, HSE06's median error in size was 7% for nuclei other than transition-metal guests' own, which passed our check, and 39% for those, which missed it: d³ and d⁵ ions were too small, and the d⁷ and d⁸ ions of Co, Ni and Cu too large."], "members": [{"member": "Al_Ga, S = 1", "HSE06": -52.3, "DD-PBE0": -49.8, "r²SCAN": -52.2, "PBEsol": -42.2}, {"member": "B_Ga, S = 1", "HSE06": -54.8, "DD-PBE0": -52.3, "r²SCAN": -54.3, "PBEsol": -43.5}, {"member": "Be_Ga, S = 3/2", "note": "another state is close", "HSE06": -40.8, "DD-PBE0": -39.1, "r²SCAN": -42.4, "PBEsol": -37.5}, {"member": "F_i, S = 1/2", "HSE06": -107.0, "DD-PBE0": -101.0, "r²SCAN": -106.0, "PBEsol": -77.4}, {"member": "Fe_Ga, S = 3/2", "note": "another state is close; has opposed spins", "HSE06": 49.6}, {"member": "Ge_Ga, S = 1/2", "HSE06": -99.3, "DD-PBE0": -93.3, "r²SCAN": -98.9, "PBEsol": -71.3}, {"member": "H_i, S = 1/2", "HSE06": -104.0, "DD-PBE0": -100.0, "r²SCAN": -105.0, "PBEsol": -81.3}, {"member": "In_Ga, S = 1", "HSE06": -51.9, "DD-PBE0": -49.5, "r²SCAN": -51.7, "PBEsol": -42.3}, {"member": "Mg_Ga, S = 3/2", "note": "another state is close", "HSE06": -38.0, "DD-PBE0": -36.4, "r²SCAN": -39.1, "PBEsol": -34.5}, {"member": "Mn_Ga, S = 1", "note": "another state is close; has opposed spins", "HSE06": 77.8}, {"member": "O_N, S = 1/2", "HSE06": -106.0, "DD-PBE0": -101.0, "r²SCAN": -105.0, "PBEsol": -81.7}, {"member": "S_N, S = 1/2", "HSE06": -106.0, "DD-PBE0": -101.0, "r²SCAN": -109.0, "PBEsol": -79.3}, {"member": "Sc_Ga, S = 1", "HSE06": -52.4, "DD-PBE0": -50.2, "r²SCAN": -52.7, "PBEsol": -43.4}, {"member": "Si_Ga, S = 1/2", "HSE06": -104.0, "DD-PBE0": -98.9, "r²SCAN": -103.0, "PBEsol": -78.7}, {"member": "Sn_Ga, S = 1/2", "HSE06": -107.0, "DD-PBE0": -102.0, "r²SCAN": -108.0, "PBEsol": -83.8}, {"member": "Zn_Ga, S = 3/2", "note": "another state is close", "HSE06": -38.0, "DD-PBE0": -36.3, "r²SCAN": -38.7, "PBEsol": -33.5}, {"member": "v_N, S = 1/2", "HSE06": -103.0, "DD-PBE0": -98.3, "r²SCAN": -102.0, "PBEsol": -79.0}]}, {"quantity": "the principal hyperfine coupling of ¹⁴N, for the shell and along the axis where it's largest in HSE06, in MHz", "methods_and_checks": ["These are calculated by DFT in VASP, in HSE06, a dielectric-dependent PBE0, r²SCAN and PBEsol, all at HSE06's static structure, with no spin–orbit coupling. Even in the hybrids, a small isotropic part can be off by tens of per cent or more for that reason, as each record's tests on radicals show. Each cell has one k-point. For the same spin density a coupling goes as 1/S. Against measured couplings, HSE06's median error in size was 7% for nuclei other than transition-metal guests' own, which passed our check, and 39% for those, which missed it: d³ and d⁵ ions were too small, and the d⁷ and d⁸ ions of Co, Ni and Cu too large."], "members": [{"member": "Al_Ga, S = 1", "HSE06": 56.8, "DD-PBE0": 54.0, "r²SCAN": 65.9, "PBEsol": 41.4}, {"member": "B_Ga, S = 1", "HSE06": 57.8, "DD-PBE0": 55.3, "r²SCAN": 68.6, "PBEsol": 43.1}, {"member": "Be_Ga, S = 3/2", "note": "another state is close", "HSE06": 36.9, "DD-PBE0": 34.8, "r²SCAN": 42.8, "PBEsol": 27.1}, {"member": "F_i, S = 1/2", "HSE06": 116.0, "DD-PBE0": 110.0, "r²SCAN": 134.0, "PBEsol": 78.1}, {"member": "Fe_Ga, S = 3/2", "note": "another state is close; has opposed spins", "HSE06": -38.1}, {"member": "Ge_Ga, S = 1/2", "HSE06": 115.0, "DD-PBE0": 110.0, "r²SCAN": 133.0, "PBEsol": 78.6}, {"member": "H_i, S = 1/2", "HSE06": 112.0, "DD-PBE0": 107.0, "r²SCAN": 130.0, "PBEsol": 76.7}, {"member": "In_Ga, S = 1", "HSE06": 57.2, "DD-PBE0": 54.3, "r²SCAN": 66.2, "PBEsol": 41.5}, {"member": "Mg_Ga, S = 3/2", "note": "another state is close", "HSE06": 37.0, "DD-PBE0": 35.0, "r²SCAN": 43.2, "PBEsol": 27.2}, {"member": "Mn_Ga, S = 1", "note": "another state is close; has opposed spins", "HSE06": -56.7}, {"member": "O_N, S = 1/2", "HSE06": 114.0, "DD-PBE0": 108.0, "r²SCAN": 131.0}, {"member": "S_N, S = 1/2", "HSE06": 117.0, "DD-PBE0": 112.0, "r²SCAN": 138.0, "PBEsol": 77.6}, {"member": "Sc_Ga, S = 1", "HSE06": 57.2, "DD-PBE0": 54.5, "r²SCAN": 66.8, "PBEsol": 42.0}, {"member": "Si_Ga, S = 1/2", "HSE06": 115.0, "DD-PBE0": 110.0, "r²SCAN": 133.0, "PBEsol": 78.3}, {"member": "Sn_Ga, S = 1/2", "HSE06": 116.0, "DD-PBE0": 111.0, "r²SCAN": 135.0, "PBEsol": 80.1}, {"member": "Zn_Ga, S = 3/2", "note": "another state is close", "HSE06": 37.1, "DD-PBE0": 35.1, "r²SCAN": 43.3, "PBEsol": 27.2}, {"member": "v_N, S = 1/2", "HSE06": 114.0, "DD-PBE0": 108.0, "r²SCAN": 131.0, "PBEsol": 78.2}]}]}